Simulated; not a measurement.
{"series": "The size of Cu on a site of Si in crystals with a gap, at the charge +1", "what_changes": "the host", "about": "These values are gathered from the members' own records, and the series may have further members that aren't given here. A pair of members is compared in the methods that have both. The methods disagree on it if two put it in opposite orders, each by more than any stated margin, and it's otherwise too close to tell if one is within that margin. Signs are counted likewise. A percentage is null where the mean size is within the margin. Agreement between methods doesn't show that they're right.", "quantities": [{"quantity": "the relaxation volume with the Fermi level tied to the conduction band's edge, in Å³", "methods_and_checks": ["Plane-wave PAW DFT, from supercells' stresses, with each method on its own lattice. Against measurements, and as a share of their mean size, HSE06 missed the volumes of 12 dopants in Si, Ge, GaAs and diamond by 20% on average, the pressure shifts of 16 levels in Si, Ge, GaAs and InP by 19%, and the traceless dipoles of 6 defects in Si and diamond by 26%, with every clear sign right. Most of those levels' shifts are largely the band's own. No other host was checked, and so no oxide or nitride."], "members": [{"member": "3C-SiC", "HSE06": 2.5, "DD-r²SCAN": 2.5, "r²SCAN": 2.2}, {"member": "silicon", "HSE06": -5.6, "DD-r²SCAN": -6.0, "r²SCAN": -6.2}], "agreement": {"margin": 0.7, "all methods": {"on_each_member's_sign": {"agree": 2, "disagree": 0}, "on_each_pair's_order": {"agree": 1, "disagree": 0}}, "DD-r²SCAN against HSE06": {"on_each_member's_sign": {"agree": 2, "disagree": 0}, "on_each_pair's_order": {"agree": 1, "disagree": 0}, "mean_difference": -0.2, "mean_absolute_difference_as_percent_of_the_mean_size": 4.9, "mean_absolute_difference_in_changes_between_members_as_percent_of_their_mean_size": 4.9}, "r²SCAN against HSE06": {"on_each_member's_sign": {"agree": 2, "disagree": 0}, "on_each_pair's_order": {"agree": 1, "disagree": 0}, "mean_difference": -0.45, "mean_absolute_difference_as_percent_of_the_mean_size": 11.1, "mean_absolute_difference_in_changes_between_members_as_percent_of_their_mean_size": 3.7}}}]}